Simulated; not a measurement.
{"formula": "MnTi5Te10", "space_group": "P-1", "property": "orbital make-up of the electronic states", "method": {"name": "r²SCAN+rVV10, with Löwdin's projections of the states", "program": "our DFT code", "known_error": "In our tests on 61 crystals, our DFT code and VASP agreed within 0.05 eV on a centre and 1 point on a share nine times in ten, but another choice of orbitals often changes a share by 10 to 60% of itself, and typically moves a centre by 0.1 eV, or by 0.3 for an early metal's d and 0.7 for a metal's p."}, "notes": ["Our DFT code projects the states on free atoms' orbitals, made orthogonal by Löwdin's method, and our own script averages over energy, so counts and shares are approximate.", "A shell's centre is the mean energy of the middle 80% of its filled states, over all its element's atoms, and its marks are the means around their 10% and 90% points. Its count includes its share of the bonds, so a formally empty shell has one too.", "Energies are from the Fermi level, and states are counted down to −12 eV, or −17 for Ti 3d, Te 5s and Te 5p. A shell may have gaps between its marks, so its centre is a mean and needn't be a level. Weight in a distant band can pull a mark far out, and the centre too.", "Densities of states are of both spins, and are converged to about 5%, except beside narrow peaks and in dips. Those at the Fermi level are averaged over about 0.1 eV, so beside a steep edge they take in its tail.", "The rest of the states lies in shells that aren't named, such as most elements' outer s, or in no orbital, as between the atoms. Most metals' empty p shells aren't projected on, so their neighbours' counts and shares take in part of that weight.", "These states are calculated without spin–orbit coupling, which would split Te 5p.", "The remaining notes are on the crystal's structure and ground state.", "r²SCAN+rVV10 can give a metal moments that are too large, or that the real one lacks, and can choose the wrong order."], "caution": "The crystal's structure or ground state is in some doubt; see the notes after the results.", "structure": {"cell": {"a": 6.66, "b": 7.637, "c": 9.346, "alpha": 107.53, "beta": 110.6, "gamma": 90.29}, "sites": [["Mn", "1a", 0, 0, 0], ["Ti", "1e", 0.5, 0.5, 0], ["Ti", "2i", 0.0928, 0.7074, 0.2001], ["Ti", "2i", 0.3122, 0.1019, 0.6006], ["Te", "2i", 0.0196, 0.9396, 0.6939], ["Te", "2i", 0.1848, 0.4495, 0.6987], ["Te", "2i", 0.2221, 0.3557, 0.1097], ["Te", "2i", 0.3884, 0.853, 0.0962], ["Te", "2i", 0.4127, 0.7455, 0.5002]], "relaxed_in": "r²SCAN+rVV10", "starting_structure": "a guess, made by putting other elements into another crystal's structure, and relaxing or resizing it with learned potentials"}, "values": {"filled_shells": {"Mn 3d": {"electrons_per_atom": 5.5, "centre_eV": -3.58, "lower_mark_eV": -4.8, "upper_mark_eV": -1.5}, "Ti 3d": {"electrons_per_atom": 2.8, "centre_eV": -2.33, "lower_mark_eV": -5.8, "upper_mark_eV": -0.4}, "Te 5s": {"electrons_per_atom": 1.8, "centre_eV": -11.46, "lower_mark_eV": -12.3, "upper_mark_eV": -8.9}, "Te 5p": {"electrons_per_atom": 4.4, "centre_eV": -3.09, "lower_mark_eV": -5.0, "upper_mark_eV": -1.3}}, "states_at_the_fermi_level_per_eV_per_atom": 0.51, "mean_states_per_eV_per_atom_in_ranges_from_the_fermi_level": {"−1.5 to 0 eV": 0.42, "−0.3 to 0 eV": 0.4, "0 to 0.3 eV": 0.62, "0 to 1.5 eV": 1.1}, "shares_at_the_fermi_level_percent": {"Ti 3d": 75, "Te 5p": 17, "Mn 3d": 3, "Te 5s": 1, "the rest": 4}, "states_at_the_fermi_level_per_eV_per_atom_of_its_element": {"Mn 3d": 0.27, "Ti 3d": 1.22, "Te 5s": 0.006, "Te 5p": 0.14}}, "ground_state": {"method": "r²SCAN+rVV10", "program": "our DFT code", "energy_above_hull_meV_per_atom": 6, "magnetic_order": "ferrimagnetic", "kind_of_order_is_decided_in_this_method": false}, "notes_on_the_results": {"notes": ["Within 1.5 eV of the Fermi level the density of states, per eV and atom and averaged over about 0.1 eV, is highest (1.69) at +1.25 eV. Within 1.5 eV of the Fermi level it is lowest (0.26) at −0.65 eV.", "The remaining notes are on the crystal's structure and ground state.", "The magnetic order is undecided, since the lowest states are too close to rank with confidence."]}, "run_times": {"this_property": ["Our DFT code, r²SCAN+rVV10 single point with density of states (16 atoms, 150 k-points, 792-point k-mesh for the density of states, spin-polarised): 4.8 min on 16 vCPUs (AMD EPYC)."]}}